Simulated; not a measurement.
{"formula": "Ca3Ga4Ge6", "space_group": "C2/m", "property": "orbital make-up of the electronic states", "method": {"name": "r²SCAN, with Löwdin's projections of the states", "program": "our DFT code", "known_error": "In our tests on 61 crystals, our DFT code and VASP agreed within 0.05 eV on a centre and 1 point on a share nine times in ten, but another choice of orbitals often changes a share by 10 to 60% of itself, and typically moves a centre by 0.1 eV, or by 0.3 for an early metal's d and 0.7 for a metal's p."}, "notes": ["Our DFT code projects the states on free atoms' orbitals, made orthogonal by Löwdin's method, and our own script averages over energy, so counts and shares are approximate.", "A shell's centre is the mean energy of the middle 80% of its filled states, over all its element's atoms, and its marks are the means around their 10% and 90% points. Its count includes its share of the bonds, so a formally empty shell has one too.", "Energies are from the Fermi level, and states are counted down to −17 eV. A shell may have gaps between its marks, so its centre is a mean and needn't be a level. Weight in a distant band can pull a mark far out, and the centre too.", "Densities of states are of both spins, and are converged to about 5%, except beside narrow peaks and in dips. Those at the Fermi level are averaged over about 0.1 eV, so beside a steep edge they take in its tail.", "The rest of the states lies in shells that aren't named, such as most elements' outer s, or in no orbital, as between the atoms. Most metals' empty p shells aren't projected on, so their neighbours' counts and shares take in part of that weight.", "The empty d shell of Ca is projected on for the shares, and not for the counts.", "The d shell of Ca is wide enough to take in part of the neighbours' states, so its weight at the Fermi level can be too high."], "structure": {"cell": {"a": 23.963, "b": 4.246, "c": 10.88, "beta": 91.22}, "sites": [["Ca", "4i", 0.0238, 0, 0.3365], ["Ca", "4i", 0.1431, 0, 0.6051], ["Ca", "4i", 0.3223, 0, 0.9585], ["Ga", "4i", 0.078, 0, 0.0857], ["Ga", "4i", 0.2582, 0, 0.2442], ["Ga", "4i", 0.3615, 0, 0.6182], ["Ga", "4i", 0.4352, 0, 0.2258], ["Ge", "4i", 0.1061, 0, 0.8651], ["Ge", "4i", 0.1517, 0, 0.2605], ["Ge", "4i", 0.2094, 0, 0.8543], ["Ge", "4i", 0.2745, 0, 0.4724], ["Ge", "4i", 0.4479, 0, 0.4638], ["Ge", "4i", 0.4761, 0, 0.8975]], "relaxed_in": "r²SCAN", "starting_structure": "a guess, made by putting other elements into another crystal's structure, and relaxing or resizing it with learned potentials"}, "values": {"filled_shells": {"Ga 4s": {"electrons_per_atom": 1.1, "centre_eV": -7.24, "lower_mark_eV": -10.9, "upper_mark_eV": -3.4}, "Ga 4p": {"electrons_per_atom": 2.2, "centre_eV": -4.07, "lower_mark_eV": -9.9, "upper_mark_eV": -1.3}, "Ge 4s": {"electrons_per_atom": 1.3, "centre_eV": -9.01, "lower_mark_eV": -11.4, "upper_mark_eV": -4.3}, "Ge 4p": {"electrons_per_atom": 3.1, "centre_eV": -3.24, "lower_mark_eV": -7.6, "upper_mark_eV": -1.1}}, "states_at_the_fermi_level_per_eV_per_atom": 0.08, "mean_states_per_eV_per_atom_in_ranges_from_the_fermi_level": {"−1.5 to 0 eV": 0.26, "−0.3 to 0 eV": 0.11, "0 to 0.3 eV": 0.1, "0 to 1.5 eV": 0.34}, "shares_at_the_fermi_level_percent": {"Ge 4p": 41, "Ca 3d": 18, "Ga 4p": 14, "Ge 4s": 12, "Ga 4s": 8, "the rest": 7}, "states_at_the_fermi_level_per_eV_per_atom_of_its_element": {"Ca 3d": 0.064, "Ga 4s": 0.02, "Ga 4p": 0.036, "Ge 4s": 0.02, "Ge 4p": 0.072}}, "ground_state": {"method": "r²SCAN", "program": "our DFT code", "energy_above_hull_meV_per_atom": 1, "magnetic_order": "none"}, "notes_on_the_results": {"notes": ["Within 1.5 eV of the Fermi level the density of states, per eV and atom and averaged over about 0.1 eV, is highest (0.66) at +1.45 eV. Within 1.5 eV of the Fermi level it is lowest (0.074) at +0.05 eV."]}, "run_times": {"this_property": ["Our DFT code, r²SCAN single point with density of states, 2 runs (26 atoms, 324 k-points, 1,536-point k-mesh for the density of states): 5.1 to 5.9 min each on 16 vCPUs (AMD EPYC).", "Of these, the runs added for the analysis of the shells (methods run: r²SCAN) used 94 vCPU-minutes.", "Of these, the runs added for the analysis of the Fermi level (methods run: r²SCAN) used 82 vCPU-minutes.", "A calculation may also rest on runs that weren't added for it."]}}